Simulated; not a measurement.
{"material": "Fdd2 Sr₃P₄(110) on Fm-3m CrN(100)", "family": "junctions of semiconductors and insulators", "design": {"substrate": "CrN", "film": "Sr3P4", "fit": 1}, "method": "One abrupt interface between two stoichiometric slabs in vacuum, at 0 K, with the film strained to the substrate. Indices are on the axes of each space group's standard setting. Each crystal was relaxed beforehand in r²SCAN+rVV10 in VASP. The learned potential PET-MAD ranked its faces and endings, and with D3 chose the arrangement, and but for magnetic metals and some other magnets set the film's thinning and inner displacements and each slab's far face, which DFT holds as they are. r²SCAN+rVV10 in our DFT code (PAW, 480 eV, dipole correction) relaxed up to 6 Å on each side of the interface, and the same atoms of each slab alone, for up to three pairs of endings. The values are those of the pair with the highest work of separation less the cost of its two cuts, which is the potential's less what the bare slabs gain in DFT. Band edges are those of the unstrained bulk crystals in HSE06, plus any spin–orbit shift from r²SCAN in VASP, lined up by the atoms' potentials in each slab's middle, and followed to the interface along any field there.", "check_against_measurements": {"summary": "The valence offsets were compared with published measurements on 103 pairs, whatever face was measured, and the conduction offsets on 40, many of them derived from measured gaps. They were 0.91 and 0.93 eV off (root mean square). Half of the valence offsets were within 0.38 eV, but 19 missed by over 1 eV, and the worst by 3.9 eV. Sorted afterwards, those with a face that is said to be made neutral by a partly filled plane, or with a warning of a field, did no better than predicting no change, and those with a gap of over 6 eV were about 1.2 eV off. The work and the dipole are unchecked. About a fifth of the library was added after this comparison: most of its magnets, ordered alloys and semimetals, every crystal of over 24 atoms, and those with Pr, Nd or a noble gas.", "properties": {"valence offset": {"bar": "missed, with a mean error in a change of 0.92 eV, against a bar of 0.35 and 1.76 for predicting no change", "least_change_taken_as_resolved": "0.95 eV"}, "conduction offset": {"bar": "missed, with a mean error in a change of 0.70 eV, against a bar of 0.35 and 1.42 for predicting no change", "least_change_taken_as_resolved": "0.95 eV"}}}, "known_limit": "Our DFT code often warns that a k-mesh, which is shifted off Γ, lacks the crystal's symmetry. For 107 bulk crystals with that warning, the HSE06 gaps were within 0.1 eV of VASP's. Its effect on the slabs is untested.", "warnings": ["Real CrN has another antiferromagnetic order than this one.", "HSE06 can miss a magnet's gap by over 1 eV. It makes those of iron(III)'s and chromium(III)'s oxides too wide, and those of manganese(II)'s compounds too narrow.", "Nothing tests how far the two crystals would react in time, or whether this interface could be grown. Other faces, endings or oxygen contents can give very different values."], "substrate": {"formula": "CrN", "space_group": "Fm-3m", "lattice_lengths_A": [4.15, 4.15, 4.15], "face": "(100)", "cells_in_the_ending": 1, "outer_planes_before_relaxing": "Cr₂N₂, Cr₂N₂ at 2.1 Å", "on_the_relaxed_bare_face": "each element's outermost atom lies at a depth of 0.0 Å for N and 0.1 Å for Cr", "space_group_note": "The group is that without the spins. The cell was relaxed in a magnetic order of lower symmetry.", "hse06_gap_eV": 1.62, "r2scan_rvv10_gap_without_spin_orbit_coupling_eV": 0.29, "spin_orbit_coupling_included": false, "bare_ionisation_energy_eV": 4.92, "bare_electron_affinity_eV": 3.3}, "film": {"formula": "Sr3P4", "space_group": "Fdd2", "lattice_lengths_A": [14.271, 17.356, 5.837], "face": "(110)", "cells_in_the_ending": 1, "outer_planes_before_relaxing": "P, Sr₂ at 0.7 Å, P₃ at 1.7 Å, Sr₂ at 2.6 Å", "on_the_relaxed_bare_face": "each element's outermost atom lies at a depth of 0.0 Å for P and 0.7 Å for Sr", "note": "The lattice lengths are the unstrained crystal's, and the bare levels the strained film's.", "hse06_gap_eV": 1.5, "r2scan_rvv10_gap_without_spin_orbit_coupling_eV": 1.08, "spin_orbit_coupling_included": true, "bare_ionisation_energy_eV": 4.05, "bare_electron_affinity_eV": 2.55}, "fit": "1 cell of Sr₃P₄(110) on 4 of CrN(100), with [001] along [011], in 68.8 Å² and 232 atoms; the film is strained by +2.6% and +2.3% in the plane and −1.1% along its normal", "values": {"valence_offset_eV": 0.17, "conduction_offset_eV": 0.05, "work_of_separation_J_per_m2": 0.92, "shortest_distance_across_A": 2.49, "interface_dipole_eV": -0.7, "alignment": "between types I and II, as the two conduction edges are nearly level"}, "standard_errors": {}, "definitions": {"valence_offset_eV": "The film's valence edge less the substrate's.", "conduction_offset_eV": "The film's conduction edge less the substrate's.", "work_of_separation_J_per_m2": "The energy to part the interface into two relaxed slabs, with the film still strained.", "shortest_distance_across_A": "The shortest distance between an atom of the substrate and one of the film.", "interface_dipole_eV": "How far joining raises the film's levels against the substrate's, from where a common vacuum level puts them."}, "search": ["the learned potential PET-MAD, with D3's dispersion, relaxed 32 placings, and has a work of separation of 0.62 J/m² for this one", "CrN ends, before relaxing and in one cell of its face, in Cr₂N₂, Cr₂N₂ at 2.1 Å", "Sr₃P₄ ends, before relaxing and in one cell of its face, in P, Sr₂ at 0.7 Å, P₃ at 1.7 Å, Sr₂ at 2.6 Å", "the potential has no spin, and was given Al in place of Cr", "in the search, magnetic CrN kept its bulk's structure throughout"], "other_endings": [], "bonding": "shortest distance across 2.49 Å (P–N, the film's atom first); contacts within 1.17 times their covalent radii and 0.7 Å of both atoms' shortest: P–Cr 2.9 per nm² at 2.50–2.54 Å, Sr–N 2.9 per nm² at 2.66–2.67 Å, Sr–Cr 4.4 per nm² at 3.12–3.30 Å", "magnetism": ["bulk CrN is antiferromagnetic, with 2.8 µB on Cr, which came lowest from 3 collinear starts in VASP's r²SCAN before it was relaxed, by 23 meV for each magnetic atom; longer and non-collinear orders weren't tried, and the real crystal's may differ", "in our DFT code's spheres, which differ from VASP's, its magnetic atoms nearest the interface have 2.2 to 2.4 µB on Cr, against 2.3 µB on Cr at the bare face; inside the slab they have 2.3 to 2.4 µB on Cr", "CrN's cells are counted as magnetic ones, and its slab's moments needn't cancel", "with spins started as in the bulk, the joined cell has 0.0 µB, and its parts 0.0"], "moments_of_the_structures_atoms_bohr_magnetons": [2.42, -0.0, -2.42, 0.0, 2.35, 0.04, -2.35, -0.04, 2.37, -0.0, -2.37, 0.0, 2.36, -0.0, -2.36, 0.0, 2.36, 0.0, -2.37, -0.0, 2.36, -0.0, -2.36, 0.0, 2.37, -0.0, -2.37, 0.0, 2.37, 0.0, -2.36, -0.0, 2.35, -0.0, -2.34, 0.01, 2.3, -0.04, -2.32, 0.03, 2.29, -0.01, -2.3, 0.01, 2.42, -0.0, -2.42, 0.0, 2.35, 0.04, -2.35, -0.04, 2.37, -0.0, -2.37, 0.0, 2.36, -0.0, -2.36, 0.0, 2.37, 0.0, -2.36, -0.0, 2.36, 0.0, -2.37, -0.0, 2.37, -0.0, -2.37, -0.0, 2.37, 0.0, -2.32, -0.0, 2.34, 0.01, -2.34, 0.01, 2.26, -0.01, -2.32, 0.01, 2.38, -0.0, -2.31, -0.0, 2.42, -0.0, -2.42, 0.0, 2.35, 0.04, -2.35, -0.04, 2.37, -0.0, -2.37, 0.0, 2.36, -0.0, -2.36, 0.0, 2.36, 0.0, -2.37, -0.0, 2.36, 0.0, -2.36, 0.0, 2.37, -0.0, -2.37, 0.0, 2.37, 0.0, -2.35, 0.0, 2.36, -0.0, -2.36, 0.01, 2.3, -0.03, -2.33, 0.04, 2.32, -0.01, -2.25, 0.01, 2.42, -0.0, -2.42, 0.0, 2.35, 0.04, -2.35, -0.04, 2.37, -0.0, -2.37, 0.0, 2.36, -0.0, -2.36, 0.0, 2.37, 0.0, -2.37, -0.0, 2.36, 0.0, -2.36, -0.0, 2.37, 0.0, -2.37, -0.0, 2.34, 0.0, -2.32, -0.0, 2.34, 0.01, -2.34, -0.0, 2.23, -0.03, -2.29, 0.04, 2.25, -0.01, -2.32, -0.01, 0.0, 0.0, 0.0, 0.0, 0.0, 0.0, 0.0, 0.0, -0.0, 0.0, 0.0, 0.0, 0.0, 0.0, 0.0, -0.0, -0.0, 0.0, 0.0, 0.0, -0.0, -0.0, 0.0, 0.0, 0.0, -0.0, -0.0, 0.0, 0.0, 0.0, -0.0, -0.0, -0.0, 0.0, -0.0, 0.0, -0.0, 0.0, -0.0, 0.0, -0.0, -0.0, 0.0, -0.0, 0.0, -0.01, 0.0, 0.0, -0.0, -0.0, 0.0, -0.01, 0.0, -0.0, 0.0, -0.0], "structure": {"cell_A": [[5.971, 0.0, 0.0], [0.0, 11.531, 0.0], [0.0, 0.0, 57.6]], "symbols": "Cr N Cr N Cr N Cr N Cr N Cr N Cr N Cr N Cr N Cr N Cr N Cr N Cr N Cr N Cr N Cr N Cr N Cr N Cr N Cr N Cr N Cr N Cr N Cr N Cr N Cr N Cr N Cr N Cr N Cr N Cr N Cr N Cr N Cr N Cr N Cr N Cr N Cr N Cr N Cr N Cr N Cr N Cr N Cr N Cr N Cr N Cr N Cr N Cr N Cr N Cr N Cr N Cr N Cr N Cr N Cr N Cr N Cr N Cr N Cr N Cr N Cr N Cr N Cr N Cr N Cr N Cr N Cr N Cr N Cr N Cr N Cr N Cr N Cr N Cr N Cr N Cr N Cr N Cr N Cr N Cr N Cr N Cr N Cr N Cr N Cr N Cr N Cr N P Sr Sr P P P Sr Sr P P P Sr Sr P P Sr Sr P P P Sr Sr P P P Sr Sr P P Sr Sr P P P Sr Sr P P P Sr Sr P P Sr Sr P P P Sr Sr P P P Sr Sr P", "substrate_atoms": 176, "positions_from_the_learned_potential_A": [[2.99, 1.84, 6.67], [1.49, 3.28, 6.67], [2.99, 4.72, 6.67], [1.49, 0.4, 6.67], [1.49, 3.38, 8.74], [2.99, 4.83, 8.74], [1.49, 0.5, 8.74], [2.99, 1.94, 8.74], [2.99, 4.93, 10.81], [1.49, 0.61, 10.81], [2.99, 2.05, 10.81], [1.49, 3.49, 10.81], [1.49, 0.71, 12.88], [2.99, 2.15, 12.88], [1.49, 3.59, 12.88], [2.99, 5.03, 12.88], [2.99, 2.26, 14.95], [1.49, 3.7, 14.95], [2.99, 5.14, 14.95], [1.49, 0.82, 14.95], [1.49, 3.8, 17.03], [2.99, 5.24, 17.03], [1.49, 0.92, 17.03], [2.99, 2.36, 17.03], [2.99, 5.35, 19.1], [1.49, 1.02, 19.1], [2.99, 2.47, 19.1], [1.49, 3.91, 19.1], [1.49, 1.13, 21.17], [2.99, 2.57, 21.17], [1.49, 4.01, 21.17], [2.99, 5.45, 21.17], [2.99, 2.67, 23.24], [1.49, 4.12, 23.24], [2.99, 5.56, 23.24], [1.49, 1.23, 23.24], [1.49, 4.22, 25.32], [2.99, 5.66, 25.32], [1.49, 1.34, 25.32], [2.99, 2.78, 25.32], [0.0, 0.0, 27.39], [1.49, 1.44, 27.39], [0.0, 2.88, 27.39], [1.49, 4.32, 27.39], [2.99, 7.6, 6.67], [1.49, 9.05, 6.67], [2.99, 10.49, 6.67], [1.49, 6.16, 6.67], [1.49, 9.15, 8.74], [2.99, 10.59, 8.74], [1.49, 6.27, 8.74], [2.99, 7.71, 8.74], [2.99, 10.7, 10.81], [1.49, 6.37, 10.81], [2.99, 7.81, 10.81], [1.49, 9.25, 10.81], [1.49, 6.48, 12.88], [2.99, 7.92, 12.88], [1.49, 9.36, 12.88], [2.99, 10.8, 12.88], [2.99, 8.02, 14.95], [1.49, 9.46, 14.95], [2.99, 10.9, 14.95], [1.49, 6.58, 14.95], [1.49, 9.57, 17.03], [2.99, 11.01, 17.03], [1.49, 6.68, 17.03], [2.99, 8.13, 17.03], [2.99, 11.11, 19.1], [1.49, 6.79, 19.1], [2.99, 8.23, 19.1], [1.49, 9.67, 19.1], [1.49, 6.89, 21.17], [2.99, 8.34, 21.17], [1.49, 9.78, 21.17], [2.99, 11.22, 21.17], [2.99, 8.44, 23.24], [1.49, 9.88, 23.24], [2.99, 11.32, 23.24], [1.49, 7.0, 23.24], [1.49, 9.99, 25.32], [2.99, 11.43, 25.32], [1.49, 7.1, 25.32], [2.99, 8.54, 25.32], [0.0, 5.77, 27.39], [1.49, 7.21, 27.39], [0.0, 8.65, 27.39], [1.49, 10.09, 27.39], [5.97, 1.84, 6.67], [4.48, 3.28, 6.67], [5.97, 4.72, 6.67], [4.48, 0.4, 6.67], [4.48, 3.38, 8.74], [5.97, 4.83, 8.74], [4.48, 0.5, 8.74], [5.97, 1.94, 8.74], [5.97, 4.93, 10.81], [4.48, 0.61, 10.81], [5.97, 2.05, 10.81], [4.48, 3.49, 10.81], [4.48, 0.71, 12.88], [5.97, 2.15, 12.88], [4.48, 3.59, 12.88], [5.97, 5.03, 12.88], [5.97, 2.26, 14.95], [4.48, 3.7, 14.95], [5.97, 5.14, 14.95], [4.48, 0.82, 14.95], [4.48, 3.8, 17.03], [5.97, 5.24, 17.03], [4.48, 0.92, 17.03], [5.97, 2.36, 17.03], [5.97, 5.35, 19.1], [4.48, 1.02, 19.1], [5.97, 2.47, 19.1], [4.48, 3.91, 19.1], [4.48, 1.13, 21.17], [5.97, 2.57, 21.17], [4.48, 4.01, 21.17], [5.97, 5.45, 21.17], [5.97, 2.67, 23.24], [4.48, 4.12, 23.24], [5.97, 5.56, 23.24], [4.48, 1.23, 23.24], [4.48, 4.22, 25.32], [5.97, 5.66, 25.32], [4.48, 1.34, 25.32], [5.97, 2.78, 25.32], [2.99, 11.53, 27.39], [4.48, 1.44, 27.39], [2.99, 2.88, 27.39], [4.48, 4.32, 27.39], [5.97, 7.6, 6.67], [4.48, 9.05, 6.67], [5.97, 10.49, 6.67], [4.48, 6.16, 6.67], [4.48, 9.15, 8.74], [5.97, 10.59, 8.74], [4.48, 6.27, 8.74], [5.97, 7.71, 8.74], [5.97, 10.7, 10.81], [4.48, 6.37, 10.81], [5.97, 7.81, 10.81], [4.48, 9.25, 10.81], [4.48, 6.48, 12.88], [5.97, 7.92, 12.88], [4.48, 9.36, 12.88], [5.97, 10.8, 12.88], [5.97, 8.02, 14.95], [4.48, 9.46, 14.95], [5.97, 10.9, 14.95], [4.48, 6.58, 14.95], [4.48, 9.57, 17.03], [5.97, 11.01, 17.03], [4.48, 6.68, 17.03], [5.97, 8.13, 17.03], [5.97, 11.11, 19.1], [4.48, 6.79, 19.1], [5.97, 8.23, 19.1], [4.48, 9.67, 19.1], [4.48, 6.89, 21.17], [5.97, 8.34, 21.17], [4.48, 9.78, 21.17], [5.97, 11.22, 21.17], [5.97, 8.44, 23.24], [4.48, 9.88, 23.24], [5.97, 11.32, 23.24], [4.48, 7.0, 23.24], [4.48, 9.99, 25.32], [5.97, 11.43, 25.32], [4.48, 7.1, 25.32], [5.97, 8.54, 25.32], [2.99, 5.77, 27.39], [4.48, 7.21, 27.39], [2.99, 8.65, 27.39], [4.48, 10.09, 27.39], [0.39, 6.84, 50.93], [0.56, 3.99, 50.13], [5.22, 9.5, 50.16], [4.95, 6.52, 49.27], [2.01, 10.57, 49.39], [0.63, 0.84, 49.41], [2.07, 7.28, 48.49], [3.58, 1.32, 48.25], [0.62, 2.22, 47.58], [2.13, 3.92, 47.63], [5.11, 7.95, 47.47], [5.15, 4.94, 46.6], [0.67, 10.67, 46.58], [0.62, 7.66, 45.81], [3.56, 11.45, 45.56], [3.64, 8.39, 44.85], [2.16, 2.66, 44.78], [2.13, 11.14, 43.87], [5.04, 3.59, 43.86], [3.62, 5.33, 43.86], [5.09, 0.32, 42.98], [0.6, 6.09, 42.98], [3.62, 6.84, 42.11], [5.04, 8.59, 42.09], [2.13, 1.04, 42.09], [2.16, 9.51, 41.18], [3.64, 3.79, 41.12], [3.56, 0.73, 40.41], [0.58, 4.57, 40.1], [0.66, 1.51, 39.4], [5.14, 7.31, 39.33], [5.12, 4.26, 38.42], [2.06, 8.24, 38.41], [0.64, 9.99, 38.41], [2.1, 4.97, 37.53], [3.59, 10.74, 37.53], [0.63, 11.49, 36.66], [2.05, 1.71, 36.64], [5.12, 5.69, 36.64], [5.15, 2.64, 35.73], [0.66, 8.44, 35.67], [0.59, 5.38, 34.97], [3.6, 9.18, 34.72], [3.68, 6.15, 33.9], [2.19, 0.39, 33.89], [2.13, 8.85, 33.07], [5.13, 1.39, 32.9], [3.62, 3.09, 32.95], [5.08, 9.57, 32.09], [0.62, 3.97, 32.22], [3.61, 4.48, 31.11], [5.0, 6.25, 31.08], [1.98, 10.28, 31.33], [2.15, 7.31, 30.32], [3.7, 1.38, 30.31], [3.48, 10.03, 29.65]], "relaxed_positions_A": [[2.99, 1.84, 6.67], [1.49, 3.28, 6.67], [2.99, 4.72, 6.67], [1.49, 0.4, 6.67], [1.49, 3.38, 8.74], [2.99, 4.83, 8.74], [1.49, 0.5, 8.74], [2.99, 1.94, 8.74], [2.99, 4.93, 10.81], [1.49, 0.61, 10.81], [2.99, 2.05, 10.81], [1.49, 3.49, 10.81], [1.49, 0.71, 12.88], [2.99, 2.15, 12.88], [1.49, 3.59, 12.88], [2.99, 5.03, 12.88], [2.99, 2.26, 14.95], [1.49, 3.7, 14.95], [2.99, 5.14, 14.95], [1.49, 0.82, 14.95], [1.49, 3.8, 17.03], [2.99, 5.24, 17.03], [1.49, 0.92, 17.03], [2.99, 2.36, 17.03], [2.99, 5.35, 19.1], [1.49, 1.02, 19.1], [2.99, 2.47, 19.1], [1.49, 3.91, 19.1], [1.49, 1.13, 21.17], [2.99, 2.57, 21.17], [1.49, 4.01, 21.17], [2.99, 5.45, 21.17], [2.99, 2.68, 23.23], [1.49, 4.11, 23.24], [2.98, 5.56, 23.22], [1.49, 1.24, 23.24], [1.48, 4.24, 25.31], [2.98, 5.64, 25.32], [1.51, 1.34, 25.33], [2.99, 2.76, 25.33], [0.02, 0.02, 27.29], [1.52, 1.44, 27.44], [0.01, 2.91, 27.32], [1.49, 4.33, 27.38], [2.99, 7.6, 6.67], [1.49, 9.05, 6.67], [2.99, 10.49, 6.67], [1.49, 6.16, 6.67], [1.49, 9.15, 8.74], [2.99, 10.59, 8.74], [1.49, 6.27, 8.74], [2.99, 7.71, 8.74], [2.99, 10.7, 10.81], [1.49, 6.37, 10.81], [2.99, 7.81, 10.81], [1.49, 9.25, 10.81], [1.49, 6.48, 12.88], [2.99, 7.92, 12.88], [1.49, 9.36, 12.88], [2.99, 10.8, 12.88], [2.99, 8.02, 14.95], [1.49, 9.46, 14.95], [2.99, 10.9, 14.95], [1.49, 6.58, 14.95], [1.49, 9.57, 17.03], [2.99, 11.01, 17.03], [1.49, 6.68, 17.03], [2.99, 8.13, 17.03], [2.99, 11.11, 19.1], [1.49, 6.79, 19.1], [2.99, 8.23, 19.1], [1.49, 9.67, 19.1], [1.49, 6.89, 21.17], [2.99, 8.34, 21.17], [1.49, 9.78, 21.17], [2.99, 11.22, 21.17], [2.99, 8.43, 23.24], [1.49, 9.88, 23.2], [2.99, 11.31, 23.24], [1.49, 6.99, 23.25], [1.5, 9.99, 25.28], [2.99, 11.43, 25.3], [1.5, 7.11, 25.34], [2.98, 8.53, 25.28], [-0.03, 5.79, 27.38], [1.52, 7.22, 27.46], [-0.01, 8.66, 27.29], [1.45, 10.09, 27.26], [5.97, 1.84, 6.67], [4.48, 3.28, 6.67], [5.97, 4.72, 6.67], [4.48, 0.4, 6.67], [4.48, 3.38, 8.74], [5.97, 4.83, 8.74], [4.48, 0.5, 8.74], [5.97, 1.94, 8.74], [5.97, 4.93, 10.81], [4.48, 0.61, 10.81], [5.97, 2.05, 10.81], [4.48, 3.49, 10.81], [4.48, 0.71, 12.88], [5.97, 2.15, 12.88], [4.48, 3.59, 12.88], [5.97, 5.03, 12.88], [5.97, 2.26, 14.95], [4.48, 3.7, 14.95], [5.97, 5.14, 14.95], [4.48, 0.82, 14.95], [4.48, 3.8, 17.03], [5.97, 5.24, 17.03], [4.48, 0.92, 17.03], [5.97, 2.36, 17.03], [5.97, 5.35, 19.1], [4.48, 1.02, 19.1], [5.97, 2.47, 19.1], [4.48, 3.91, 19.1], [4.48, 1.13, 21.17], [5.97, 2.57, 21.17], [4.48, 4.01, 21.17], [5.97, 5.45, 21.17], [5.97, 2.67, 23.23], [4.48, 4.12, 23.23], [5.97, 5.56, 23.24], [4.48, 1.24, 23.25], [4.49, 4.24, 25.3], [5.98, 5.65, 25.36], [4.47, 1.34, 25.34], [5.97, 2.76, 25.35], [2.99, 11.42, 27.39], [4.47, 1.44, 27.48], [2.97, 2.97, 27.28], [4.48, 4.33, 27.33], [5.97, 7.6, 6.67], [4.48, 9.05, 6.67], [5.97, 10.49, 6.67], [4.48, 6.16, 6.67], [4.48, 9.15, 8.74], [5.97, 10.59, 8.74], [4.48, 6.27, 8.74], [5.97, 7.71, 8.74], [5.97, 10.7, 10.81], [4.48, 6.37, 10.81], [5.97, 7.81, 10.81], [4.48, 9.25, 10.81], [4.48, 6.48, 12.88], [5.97, 7.92, 12.88], [4.48, 9.36, 12.88], [5.97, 10.8, 12.88], [5.97, 8.02, 14.95], [4.48, 9.46, 14.95], [5.97, 10.9, 14.95], [4.48, 6.58, 14.95], [4.48, 9.57, 17.03], [5.97, 11.01, 17.03], [4.48, 6.68, 17.03], [5.97, 8.13, 17.03], [5.97, 11.11, 19.1], [4.48, 6.79, 19.1], [5.97, 8.23, 19.1], [4.48, 9.67, 19.1], [4.48, 6.89, 21.17], [5.97, 8.34, 21.17], [4.48, 9.78, 21.17], [5.97, 11.22, 21.17], [5.97, 8.44, 23.22], [4.48, 9.88, 23.19], [5.97, 11.32, 23.23], [4.48, 6.99, 23.22], [4.47, 10.0, 25.26], [5.97, 11.43, 25.32], [4.47, 7.13, 25.31], [5.98, 8.52, 25.32], [3.01, 5.75, 27.28], [4.46, 7.22, 27.32], [3.01, 8.75, 27.36], [4.53, 10.09, 27.22], [0.39, 6.8, 50.7], [0.56, 3.95, 49.9], [5.22, 9.46, 49.93], [4.96, 6.48, 49.04], [2.01, 10.54, 49.15], [0.63, 0.8, 49.18], [2.07, 7.25, 48.25], [3.58, 1.28, 48.02], [0.62, 2.18, 47.34], [2.13, 3.89, 47.4], [5.12, 7.91, 47.24], [5.16, 4.9, 46.36], [0.68, 10.64, 46.35], [0.62, 7.62, 45.58], [3.57, 11.41, 45.32], [3.65, 8.35, 44.61], [2.17, 2.62, 44.54], [2.14, 11.1, 43.64], [5.05, 3.55, 43.63], [3.63, 5.3, 43.62], [5.1, 0.28, 42.75], [0.61, 6.05, 42.75], [3.63, 6.8, 41.88], [5.05, 8.55, 41.86], [2.14, 1.0, 41.86], [2.17, 9.48, 40.95], [3.65, 3.75, 40.88], [3.57, 0.69, 40.17], [0.58, 4.53, 39.87], [0.67, 1.47, 39.16], [5.15, 7.28, 39.09], [5.12, 4.22, 38.19], [2.06, 8.2, 38.18], [0.64, 9.95, 38.17], [2.11, 4.94, 37.3], [3.59, 10.71, 37.3], [0.64, 11.45, 36.43], [2.06, 1.67, 36.41], [5.13, 5.66, 36.4], [5.15, 2.6, 35.5], [0.66, 8.41, 35.43], [0.6, 5.36, 34.72], [3.56, 9.16, 34.46], [3.68, 6.15, 33.67], [2.17, 0.38, 33.65], [2.09, 8.85, 32.78], [5.11, 1.38, 32.64], [3.62, 3.09, 32.73], [5.05, 9.59, 31.88], [0.59, 3.96, 31.97], [3.57, 4.5, 30.91], [4.99, 6.22, 30.75], [1.92, 10.3, 31.03], [2.08, 7.25, 30.06], [3.65, 1.43, 30.02], [3.46, 10.03, 29.46]], "largest_force_eV_per_A": 0.075}, "run_times": ["structure search with the learned potential PET-MAD and D3 (232 atoms): 269 s on 16 vCPUs (AMD EPYC).", "r²SCAN+rVV10 potentials and edges of a bulk crystal in our DFT code, 2 runs (4 to 14 atoms): 5 to 8 s each on 16 vCPUs (AMD EPYC).", "HSE06 band edges of a bulk crystal in our DFT code, 2 runs (4 to 14 atoms): 17 to 26 s each on 16 vCPUs (AMD EPYC, Intel Xeon).", "r²SCAN+rVV10 relaxation of a slab in our DFT code (232 atoms): 3,082 s on 60 vCPUs (AMD EPYC).", "r²SCAN+rVV10 single point of a slab in our DFT code (232 atoms): 389 s on 60 vCPUs (AMD EPYC).", "r²SCAN+rVV10 relaxation of a slab in our DFT code, 2 runs (56 to 176 atoms): 69 to 542 s each on 16 vCPUs (AMD EPYC, Intel Xeon).", "r²SCAN+rVV10 single point of a slab in our DFT code, 2 runs (56 to 176 atoms): 78 to 131 s each on 16 vCPUs (AMD EPYC, Intel Xeon)."]}